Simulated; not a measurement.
{"material": "R-3c RhF₃(10-14) on P2₁/c La₂SiO₅(10-1)", "family": "junctions of semiconductors and insulators", "design": {"substrate": "La2SiO5", "film": "RhF3", "fit": 1}, "method": "One abrupt interface between two stoichiometric slabs in vacuum, at 0 K, with the film strained to the substrate. Indices are on the axes of each space group's standard setting. Each crystal was relaxed beforehand in r²SCAN+rVV10 in VASP. The learned potential PET-MAD ranked its faces and endings, and with D3 chose the arrangement, and but for magnetic metals and some other magnets set the film's thinning and inner displacements and each slab's far face, which DFT holds as they are. r²SCAN+rVV10 in our DFT code (PAW, 480 eV, dipole correction) relaxed up to 6 Å on each side of the interface, and the same atoms of each slab alone, for up to three pairs of endings. The values are those of the pair with the highest work of separation less the cost of its two cuts, which is the potential's less what the bare slabs gain in DFT. Band edges are those of the unstrained bulk crystals in HSE06, plus any spin–orbit shift from r²SCAN in VASP, lined up by the atoms' potentials in each slab's middle, and followed to the interface along any field there.", "check_against_measurements": {"summary": "The valence offsets were compared with published measurements on 103 pairs, whatever face was measured, and the conduction offsets on 40, many of them derived from measured gaps. They were 0.91 and 0.93 eV off (root mean square). Half of the valence offsets were within 0.38 eV, but 19 missed by over 1 eV, and the worst by 3.9 eV. Sorted afterwards, those with a face that is said to be made neutral by a partly filled plane, or with a warning of a field, did no better than predicting no change, and those with a gap of over 6 eV were about 1.2 eV off. The work and the dipole are unchecked. About a fifth of the library was added after this comparison: most of its magnets, ordered alloys and semimetals, every crystal of over 24 atoms, and those with Pr, Nd or a noble gas.", "properties": {"valence offset": {"bar": "missed, with a mean error in a change of 0.92 eV, against a bar of 0.35 and 1.76 for predicting no change", "least_change_taken_as_resolved": "0.95 eV"}, "conduction offset": {"bar": "missed, with a mean error in a change of 0.70 eV, against a bar of 0.35 and 1.42 for predicting no change", "least_change_taken_as_resolved": "0.95 eV"}}}, "known_limit": "Our DFT code often warns that a k-mesh, which is shifted off Γ, lacks the crystal's symmetry. For 107 bulk crystals with that warning, the HSE06 gaps were within 0.1 eV of VASP's. Its effect on the slabs is untested.", "warnings": ["Only those faces of La₂SiO₅ that have small cells were tried, so it may have one of lower energy.", "Nothing tests how far the two crystals would react in time, or whether this interface could be grown. Other faces, endings or oxygen contents can give very different values."], "substrate": {"formula": "La2SiO5", "space_group": "P2_1/c", "lattice_lengths_A": [9.279, 7.502, 7.012], "face": "(10-1)", "cells_in_the_ending": 1, "outer_planes_before_relaxing": "O₂, O₃ at 0.4 Å, La₂Si at 1.0 Å, La₂Si at 1.3 Å", "on_the_relaxed_bare_face": "each element's outermost atom lies at a depth of 0.0 Å for O, 0.9 Å for La and 1.0 Å for Si", "hse06_gap_eV": 6.24, "r2scan_rvv10_gap_without_spin_orbit_coupling_eV": 5.07, "spin_orbit_coupling_included": true, "bare_ionisation_energy_eV": 6.97, "bare_electron_affinity_eV": 0.72}, "film": {"formula": "RhF3", "space_group": "R-3c", "lattice_lengths_A": [4.837, 4.837, 13.542], "face": "(10-14)", "cells_in_the_ending": 1, "outer_planes_before_relaxing": "F₂, Rh₂F₂ at 0.9 Å, F₂ at 1.7 Å, F₂ at 2.6 Å", "on_the_relaxed_bare_face": "each element's outermost atom lies at a depth of 0.0 Å for F and 1.0 Å for Rh", "note": "The lattice lengths are the unstrained crystal's, and the bare levels the strained film's.", "hse06_gap_eV": 3.2, "r2scan_rvv10_gap_without_spin_orbit_coupling_eV": 1.43, "spin_orbit_coupling_included": true, "bare_ionisation_energy_eV": 8.79, "bare_electron_affinity_eV": 5.59}, "fit": "2 cells of RhF₃(10-14) on 1 of La₂SiO₅(10-1), with [20-2-1] along [010], in 72.6 Å² and 240 atoms; the film is strained by +4.5% and +0.1% in the plane and −0.4% along its normal", "values": {"valence_offset_eV": 0.33, "conduction_offset_eV": -2.71, "work_of_separation_J_per_m2": 2.22, "shortest_distance_across_A": 2.01, "interface_dipole_eV": 2.16, "alignment": "straddling (type I), with the lower conduction edge in RhF₃ and the higher valence edge in RhF₃"}, "standard_errors": {}, "definitions": {"valence_offset_eV": "The film's valence edge less the substrate's.", "conduction_offset_eV": "The film's conduction edge less the substrate's.", "work_of_separation_J_per_m2": "The energy to part the interface into two relaxed slabs, with the film still strained.", "shortest_distance_across_A": "The shortest distance between an atom of the substrate and one of the film.", "interface_dipole_eV": "How far joining raises the film's levels against the substrate's, from where a common vacuum level puts them."}, "search": ["the learned potential PET-MAD, with D3's dispersion, relaxed 64 placings of 3 pairs of endings, and has a work of separation of 2.35 J/m² for this one", "La₂SiO₅ ends, before relaxing and in one cell of its face, in O₂, O₃ at 0.4 Å, La₂Si at 1.0 Å, La₂Si at 1.3 Å", "RhF₃ ends, before relaxing and in one cell of its face, in F₂, Rh₂F₂ at 0.9 Å, F₂ at 1.7 Å, F₂ at 2.6 Å"], "other_endings": ["in the same DFT with RhF₃ ending in F, F at 0.9 Å, Rh₂F₂ at 1.8 Å, F₂ at 2.6 Å (the cut goes through a plane of F₂, and leaves it partly filled, with F), which ranks 0.37 J/m² behind: valence offset +0.57 eV, conduction offset −2.47 eV, dipole +3.06 eV and work of separation 1.94 J/m², with a bare ionisation energy of 9.46 eV for RhF₃ and Rh–O nearest across (its joined cell's furthest atom, of F, moved 1.04 Å; less sure, for states deep in a bare slab's gap)", "in the same DFT with RhF₃ ending in F₂, Rh₂F₂ at 1.8 Å, F₂ at 2.6 Å, which ranks 0.75 J/m² behind: valence offset −0.56 eV, conduction offset −3.60 eV, dipole +1.82 eV and work of separation 1.59 J/m², with a bare ionisation energy of 9.35 eV for RhF₃ and Rh–O nearest across (its joined cell's furthest atom, of F, moved 1.91 Å; less sure, for states deep in a bare slab's gap, a rearranged joined cell and a rearranged bare slab)"], "bonding": "shortest distance across 2.01 Å (Rh–O, the film's atom first); contacts within 1.17 times their covalent radii and 0.7 Å of both atoms' shortest: Rh–O 5.5 per nm² at 2.01–2.04 Å, F–La 9.6 per nm² at 2.35–2.69 Å", "structure": {"cell_A": [[7.502, 0.0, 0.0], [0.0, 9.682, 0.0], [0.0, 0.0, 56.0]], "symbols": "O O O O O La La Si Si La La O O O O O O O O O O La La Si Si La La O O O O O O O O O O La La Si Si La La O O O O O O O O O O La La Si Si La La O O O O O O O O O O La La Si Si La La O O O O O O O O O O La La Si Si La La O O O O O F F Rh Rh F F F F F F Rh Rh F F F F F F Rh Rh F F F F F F Rh Rh F F F F F F Rh Rh F F F F F F Rh Rh F F F F F F Rh Rh F F F F F F Rh Rh F F F F F F Rh Rh F F F F F F Rh Rh F F F F F F Rh Rh F F F F F F Rh Rh F F F F F F Rh Rh F F F F F F Rh Rh F F F F F F Rh Rh F F F F F F Rh Rh F F F F F F Rh Rh F F F F F F Rh Rh F F F F", "substrate_atoms": 96, "positions_from_the_learned_potential_A": [[0.63, 5.78, 7.06], [3.93, 2.33, 7.34], [2.77, 9.48, 7.49], [5.67, 4.46, 7.62], [6.58, 9.47, 7.72], [2.7, 4.43, 7.91], [0.91, 8.07, 7.99], [6.99, 5.23, 8.11], [3.11, 1.22, 8.2], [4.74, 8.19, 8.4], [6.19, 2.09, 8.38], [2.89, 6.65, 8.69], [1.83, 2.0, 8.8], [6.57, 6.59, 8.96], [0.35, 4.16, 9.01], [4.26, 0.77, 9.32], [3.22, 4.27, 10.19], [7.19, 0.87, 10.49], [0.99, 8.15, 10.48], [5.61, 2.99, 10.65], [4.7, 7.98, 10.74], [1.1, 2.95, 11.0], [2.81, 6.58, 11.13], [4.33, 3.73, 11.28], [0.56, 9.49, 11.35], [6.57, 6.62, 11.49], [4.9, 0.58, 11.62], [0.97, 5.25, 11.9], [1.84, 0.55, 11.98], [4.74, 5.08, 12.11], [3.47, 2.67, 12.18], [6.97, 8.92, 12.44], [0.53, 2.81, 13.38], [4.03, 9.06, 13.64], [2.76, 6.65, 13.71], [5.65, 1.49, 13.84], [6.55, 6.49, 13.92], [2.6, 1.5, 14.21], [0.94, 5.1, 14.32], [6.92, 2.26, 14.46], [3.17, 8.0, 14.54], [4.69, 5.16, 14.68], [6.35, 8.77, 14.79], [2.8, 3.77, 15.08], [1.89, 8.77, 15.16], [6.51, 3.61, 15.3], [0.28, 1.21, 15.36], [4.28, 7.45, 15.62], [3.22, 1.35, 16.56], [7.22, 7.59, 16.82], [0.99, 5.19, 16.89], [5.61, 0.03, 17.03], [4.7, 5.03, 17.11], [1.15, 0.03, 17.4], [2.82, 3.64, 17.51], [4.34, 0.79, 17.64], [0.58, 6.54, 17.73], [6.57, 3.7, 17.86], [4.91, 7.3, 17.97], [0.95, 2.31, 18.26], [1.86, 7.31, 18.34], [4.74, 2.14, 18.48], [3.47, 9.42, 18.55], [6.97, 5.98, 18.81], [0.53, 9.56, 19.75], [4.06, 6.14, 19.93], [2.62, 3.82, 19.98], [5.68, 8.28, 20.2], [6.54, 3.53, 20.26], [2.65, 8.29, 20.68], [0.92, 2.19, 20.71], [6.95, 9.01, 20.87], [3.19, 5.09, 20.83], [4.71, 2.1, 21.03], [6.41, 5.8, 21.13], [2.73, 0.92, 21.48], [2.07, 5.93, 21.62], [6.55, 0.64, 21.76], [0.34, 7.97, 21.77], [4.3, 4.37, 21.8], [3.32, 8.46, 23.05], [7.23, 4.8, 23.2], [0.78, 2.34, 23.29], [5.34, 6.67, 22.95], [4.69, 2.07, 23.42], [1.17, 6.85, 23.91], [2.73, 0.93, 24.03], [4.35, 7.51, 23.89], [0.38, 3.67, 24.15], [6.51, 0.79, 24.41], [4.53, 4.42, 24.12], [1.1, 9.16, 24.85], [1.7, 4.38, 24.84], [5.32, 8.36, 24.88], [3.36, 6.43, 24.58], [6.62, 3.16, 25.12], [5.05, 5.25, 48.94], [1.32, 7.21, 48.92], [0.74, 3.79, 47.85], [4.48, 3.83, 47.86], [2.6, 4.53, 47.95], [6.35, 7.94, 47.97], [3.75, 7.01, 46.97], [7.5, 5.45, 46.97], [1.08, 7.88, 46.09], [4.84, 4.59, 46.09], [4.12, 6.22, 45.22], [0.36, 6.24, 45.22], [5.99, 6.97, 45.23], [2.24, 5.51, 45.23], [7.16, 4.61, 44.35], [3.42, 7.86, 44.36], [4.51, 5.45, 43.43], [0.73, 7.02, 43.43], [0.02, 3.81, 42.58], [3.77, 3.81, 42.58], [1.9, 4.55, 42.58], [5.64, 7.92, 42.58], [3.05, 7.02, 41.74], [6.81, 5.44, 41.73], [0.41, 7.87, 40.8], [4.14, 4.6, 40.81], [3.42, 6.23, 39.96], [7.18, 6.23, 39.96], [5.3, 6.97, 39.96], [1.55, 5.5, 39.96], [6.45, 4.6, 39.11], [2.71, 7.86, 39.11], [3.81, 5.45, 38.18], [0.04, 7.02, 38.19], [6.83, 3.81, 37.34], [3.08, 3.81, 37.34], [1.21, 4.55, 37.34], [4.95, 7.92, 37.33], [2.35, 7.02, 36.49], [6.11, 5.44, 36.49], [7.21, 7.87, 35.56], [3.44, 4.6, 35.56], [2.73, 6.23, 34.71], [6.48, 6.23, 34.72], [4.61, 6.97, 34.72], [0.85, 5.5, 34.71], [5.75, 4.6, 33.87], [2.02, 7.86, 33.87], [3.12, 5.45, 32.94], [6.85, 7.02, 32.94], [6.13, 3.81, 32.09], [2.38, 3.81, 32.09], [0.51, 4.55, 32.1], [4.25, 7.92, 32.09], [1.66, 7.02, 31.25], [5.42, 5.44, 31.25], [6.46, 7.88, 30.31], [2.76, 4.64, 30.33], [1.99, 6.25, 29.46], [5.71, 6.27, 29.46], [3.84, 7.0, 29.45], [0.09, 5.56, 29.51], [5.06, 4.64, 28.53], [1.26, 7.92, 28.69], [2.43, 5.49, 27.64], [5.9, 7.18, 27.69], [5.83, 3.88, 26.85], [1.88, 3.78, 26.78], [0.11, 4.49, 27.19], [3.21, 8.02, 26.73], [0.57, 6.98, 26.15], [5.66, 5.54, 25.82], [5.05, 0.41, 48.94], [1.32, 2.37, 48.92], [0.74, 8.63, 47.85], [4.48, 8.67, 47.86], [2.6, 9.37, 47.95], [6.35, 3.1, 47.97], [3.75, 2.17, 46.97], [7.5, 0.61, 46.97], [1.08, 3.04, 46.09], [4.84, 9.43, 46.09], [4.12, 1.38, 45.22], [0.36, 1.4, 45.22], [5.99, 2.12, 45.23], [2.24, 0.67, 45.23], [7.16, 9.45, 44.35], [3.42, 3.02, 44.36], [4.51, 0.61, 43.43], [0.73, 2.18, 43.43], [0.02, 8.65, 42.58], [3.77, 8.65, 42.58], [1.9, 9.39, 42.58], [5.64, 3.08, 42.58], [3.05, 2.17, 41.74], [6.81, 0.6, 41.73], [0.41, 3.03, 40.8], [4.14, 9.44, 40.81], [3.42, 1.39, 39.96], [7.18, 1.39, 39.96], [5.3, 2.13, 39.96], [1.55, 0.66, 39.96], [6.45, 9.44, 39.11], [2.71, 3.02, 39.11], [3.81, 0.61, 38.18], [0.04, 2.18, 38.19], [6.83, 8.65, 37.34], [3.08, 8.65, 37.34], [1.21, 9.39, 37.34], [4.95, 3.08, 37.33], [2.35, 2.17, 36.49], [6.11, 0.6, 36.49], [7.21, 3.03, 35.56], [3.44, 9.44, 35.56], [2.73, 1.39, 34.71], [6.48, 1.39, 34.72], [4.61, 2.13, 34.72], [0.85, 0.66, 34.71], [5.75, 9.44, 33.87], [2.02, 3.02, 33.87], [3.12, 0.61, 32.94], [6.85, 2.18, 32.94], [6.13, 8.65, 32.09], [2.38, 8.65, 32.09], [0.51, 9.39, 32.1], [4.25, 3.08, 32.09], [1.66, 2.17, 31.25], [5.42, 0.6, 31.25], [6.51, 3.02, 30.3], [2.71, 9.41, 30.32], [2.03, 1.38, 29.47], [5.76, 1.38, 29.49], [3.9, 2.11, 29.42], [0.14, 0.67, 29.45], [4.92, 9.44, 28.71], [1.56, 3.08, 28.63], [2.25, 0.57, 27.65], [6.13, 2.12, 27.68], [5.07, 8.79, 26.84], [1.32, 8.65, 26.83], [6.95, 9.49, 26.83], [3.86, 3.35, 26.33], [1.41, 2.07, 25.87], [4.45, 0.78, 25.92]], "relaxed_positions_A": [[0.63, 5.78, 7.06], [3.93, 2.33, 7.34], [2.77, 9.48, 7.49], [5.67, 4.46, 7.62], [6.58, 9.47, 7.72], [2.7, 4.43, 7.91], [0.91, 8.07, 7.99], [6.99, 5.23, 8.11], [3.11, 1.22, 8.2], [4.74, 8.19, 8.4], [6.19, 2.09, 8.38], [2.89, 6.65, 8.69], [1.83, 2.0, 8.8], [6.57, 6.59, 8.96], [0.35, 4.16, 9.01], [4.26, 0.77, 9.32], [3.22, 4.27, 10.19], [7.19, 0.87, 10.49], [0.99, 8.15, 10.48], [5.61, 2.99, 10.65], [4.7, 7.98, 10.74], [1.1, 2.95, 11.0], [2.81, 6.58, 11.13], [4.33, 3.73, 11.28], [0.56, 9.49, 11.35], [6.57, 6.62, 11.49], [4.9, 0.58, 11.62], [0.97, 5.25, 11.9], [1.84, 0.55, 11.98], [4.74, 5.08, 12.11], [3.47, 2.67, 12.18], [6.97, 8.92, 12.44], [0.53, 2.81, 13.38], [4.03, 9.06, 13.64], [2.76, 6.65, 13.71], [5.65, 1.49, 13.84], [6.55, 6.49, 13.92], [2.6, 1.5, 14.21], [0.94, 5.1, 14.32], [6.92, 2.26, 14.46], [3.17, 8.0, 14.54], [4.69, 5.16, 14.68], [6.35, 8.77, 14.79], [2.8, 3.77, 15.08], [1.89, 8.77, 15.16], [6.51, 3.61, 15.3], [0.28, 1.21, 15.36], [4.28, 7.45, 15.62], [3.22, 1.35, 16.56], [7.22, 7.59, 16.82], [0.99, 5.19, 16.89], [5.61, 0.03, 17.03], [4.7, 5.03, 17.11], [1.15, 0.03, 17.4], [2.82, 3.64, 17.51], [4.34, 0.79, 17.64], [0.58, 6.54, 17.73], [6.57, 3.7, 17.86], [4.91, 7.3, 17.97], [0.95, 2.31, 18.26], [1.86, 7.31, 18.34], [4.74, 2.14, 18.48], [3.47, 9.42, 18.55], [6.97, 5.98, 18.81], [0.53, 9.56, 19.75], [4.05, 6.15, 19.97], [2.62, 3.81, 20.0], [5.67, 8.28, 20.24], [6.55, 3.53, 20.28], [2.64, 8.29, 20.65], [0.92, 2.18, 20.68], [6.95, 9.01, 20.87], [3.18, 5.09, 20.85], [4.7, 2.12, 21.01], [6.4, 5.81, 21.12], [2.74, 0.92, 21.51], [2.04, 5.92, 21.64], [6.55, 0.65, 21.77], [0.34, 7.98, 21.79], [4.29, 4.37, 21.82], [3.31, 8.45, 23.07], [7.23, 4.8, 23.23], [0.78, 2.33, 23.32], [5.35, 6.67, 22.99], [4.69, 2.07, 23.44], [1.18, 6.84, 23.9], [2.74, 0.93, 24.01], [4.34, 7.5, 23.91], [0.39, 3.67, 24.17], [6.51, 0.8, 24.38], [4.58, 4.44, 24.12], [1.09, 9.17, 24.86], [1.7, 4.38, 24.87], [5.31, 8.37, 24.91], [3.36, 6.42, 24.6], [6.64, 3.15, 25.16], [5.03, 5.25, 48.93], [1.3, 7.21, 48.91], [0.72, 3.79, 47.84], [4.47, 3.83, 47.85], [2.59, 4.53, 47.95], [6.34, 7.94, 47.96], [3.74, 7.01, 46.96], [7.49, 5.45, 46.96], [1.07, 7.88, 46.08], [4.83, 4.58, 46.08], [4.1, 6.22, 45.21], [0.35, 6.24, 45.21], [5.98, 6.96, 45.22], [2.23, 5.51, 45.22], [7.15, 4.61, 44.34], [3.4, 7.86, 44.35], [4.49, 5.44, 43.42], [0.72, 7.02, 43.42], [0.01, 3.81, 42.57], [3.76, 3.81, 42.57], [1.89, 4.54, 42.57], [5.63, 7.92, 42.57], [3.03, 7.01, 41.73], [6.8, 5.44, 41.72], [0.39, 7.87, 40.8], [4.12, 4.6, 40.8], [3.41, 6.23, 39.95], [7.16, 6.23, 39.95], [5.29, 6.96, 39.95], [1.53, 5.5, 39.95], [6.44, 4.59, 39.1], [2.7, 7.86, 39.1], [3.8, 5.44, 38.17], [0.03, 7.02, 38.18], [6.82, 3.81, 37.33], [3.07, 3.81, 37.33], [1.19, 4.54, 37.33], [4.94, 7.92, 37.33], [2.34, 7.01, 36.48], [6.1, 5.44, 36.48], [7.2, 7.87, 35.55], [3.43, 4.6, 35.55], [2.72, 6.23, 34.71], [6.47, 6.23, 34.71], [4.6, 6.96, 34.71], [0.84, 5.5, 34.7], [5.74, 4.59, 33.86], [2.0, 7.86, 33.86], [3.1, 5.44, 32.93], [6.83, 7.02, 32.93], [6.12, 3.81, 32.08], [2.37, 3.81, 32.08], [0.5, 4.54, 32.09], [4.24, 7.92, 32.08], [1.64, 7.01, 31.24], [5.41, 5.44, 31.24], [6.45, 7.89, 30.3], [2.75, 4.64, 30.32], [1.99, 6.26, 29.45], [5.71, 6.27, 29.46], [3.84, 6.99, 29.45], [0.09, 5.56, 29.52], [5.07, 4.63, 28.54], [1.25, 7.93, 28.7], [2.42, 5.51, 27.64], [5.9, 7.18, 27.7], [5.84, 3.87, 26.87], [1.89, 3.78, 26.79], [0.12, 4.49, 27.23], [3.2, 7.99, 26.75], [0.56, 6.99, 26.15], [5.68, 5.55, 25.88], [5.03, 0.41, 48.93], [1.3, 2.37, 48.91], [0.72, 8.63, 47.84], [4.47, 8.67, 47.85], [2.59, 9.37, 47.95], [6.34, 3.1, 47.96], [3.74, 2.17, 46.96], [7.49, 0.61, 46.96], [1.07, 3.04, 46.08], [4.83, 9.43, 46.08], [4.1, 1.38, 45.21], [0.35, 1.4, 45.21], [5.98, 2.12, 45.22], [2.23, 0.66, 45.22], [7.15, 9.45, 44.34], [3.4, 3.02, 44.35], [4.49, 0.6, 43.42], [0.72, 2.18, 43.42], [0.01, 8.65, 42.57], [3.76, 8.65, 42.57], [1.89, 9.39, 42.57], [5.63, 3.08, 42.57], [3.03, 2.17, 41.73], [6.8, 0.6, 41.72], [0.39, 3.02, 40.8], [4.12, 9.44, 40.8], [3.41, 1.39, 39.95], [7.16, 1.39, 39.95], [5.29, 2.12, 39.95], [1.53, 0.66, 39.95], [6.44, 9.43, 39.1], [2.7, 3.02, 39.1], [3.8, 0.6, 38.17], [0.03, 2.18, 38.18], [6.82, 8.65, 37.33], [3.07, 8.65, 37.33], [1.19, 9.39, 37.33], [4.94, 3.08, 37.33], [2.34, 2.17, 36.48], [6.1, 0.6, 36.48], [7.2, 3.02, 35.55], [3.43, 9.44, 35.55], [2.72, 1.39, 34.71], [6.47, 1.39, 34.71], [4.6, 2.12, 34.71], [0.84, 0.66, 34.7], [5.74, 9.43, 33.86], [2.0, 3.02, 33.86], [3.1, 0.6, 32.93], [6.83, 2.18, 32.93], [6.12, 8.65, 32.08], [2.37, 8.65, 32.08], [0.5, 9.39, 32.09], [4.24, 3.08, 32.08], [1.64, 2.17, 31.24], [5.41, 0.6, 31.24], [6.5, 3.02, 30.3], [2.71, 9.4, 30.31], [2.03, 1.37, 29.47], [5.77, 1.38, 29.48], [3.9, 2.11, 29.45], [0.14, 0.66, 29.46], [4.92, 9.44, 28.73], [1.58, 3.08, 28.65], [2.27, 0.55, 27.68], [6.16, 2.11, 27.69], [5.06, 8.78, 26.86], [1.31, 8.66, 26.83], [6.94, 9.49, 26.84], [3.88, 3.35, 26.34], [1.46, 2.07, 25.91], [4.46, 0.77, 25.95]], "largest_force_eV_per_A": 0.076}, "run_times": ["structure search with the learned potential PET-MAD and D3 (240 atoms): 1,029 s on 16 vCPUs (AMD EPYC).", "r²SCAN+rVV10 potentials and edges of a bulk crystal in our DFT code, 2 runs (8 to 32 atoms): 4 to 19 s each on 16 vCPUs (AMD EPYC, Intel Xeon).", "HSE06 band edges of a bulk crystal in our DFT code (32 atoms): 12 s on 60 vCPUs (AMD EPYC).", "HSE06 band edges of a bulk crystal in our DFT code (8 atoms): 6 s on 16 vCPUs (AMD EPYC).", "r²SCAN+rVV10 relaxation of a slab in our DFT code, 7 runs (96 to 240 atoms): 109 to 1,199 s each on 16 vCPUs (Intel Xeon).", "r²SCAN+rVV10 single point of a slab in our DFT code, 7 runs (96 to 240 atoms): 56 to 451 s each on 16 vCPUs (AMD EPYC, Intel Xeon)."]}